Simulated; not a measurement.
{"formula": "HfAs2O7", "space_group": "P2_1/c", "property": "effective masses", "method": {"name": "r²SCAN without spin–orbit coupling or phonons, as the bare bands' conductivity masses, averaged over each edge's carriers at 300 K", "program": "The DFT code and BoltzTraP2 26.3.1", "known_error": "We have no test on bands as narrow as its holes', whose masses depend strongly on the functional, and whose real carriers often hop as small polarons, while in our tests the electrons' masses of 12 semiconductors were 8% off HSE06's."}, "notes": ["A carrier's mass is the harmonic mean over directions.", "The distance to the next band is the least at one k-point, among the states within 0.1 eV of the edge.", "A density-of-states mass gives the effective density of states at 300 K, and can lie under the conductivity mass where a band isn't parabolic.", "Values are capped at 50 mₑ. A heavier mass is only rough, and the interpolation's noise can make it far too light.", "The remaining notes are on the crystal's structure and ground state.", "The gap in r²SCAN is typically 20 to 30% too narrow, by our tests."], "values": {"electron_mass_mₑ": 0.59, "electron_masses_by_direction_mₑ": {"along a": 0.57, "along b": 0.58, "normal to the ab plane": 0.63}, "electron_density_of_states_mass_mₑ": 0.58, "effective_density_of_conduction_states_at_300_K_per_cm3": 1.1e+19, "conduction_bottom_at": "Γ", "distance_to_the_next_conduction_band_eV": 0.25, "hole_mass_mₑ": 42, "hole_masses_by_direction_mₑ": {"at 3° from the normal to the ab plane": 21, "at 3° from a": "over 50", "along b": "over 50"}, "hole_density_of_states_mass_mₑ": 20, "effective_density_of_valence_states_at_300_K_per_cm3": 2.2e+21, "valence_top_at": "Γ", "distance_to_the_next_valence_band_eV": 0.0}, "structure": {"cell": {"a": 5.423, "b": 13.27, "c": 10.186, "beta": 121.48}, "sites": [["Hf", "4e", 0.1314, 0.1531, 0.345], ["As", "4e", 0.2828, 0.6865, 0.5653], ["As", "4e", 0.3901, 0.0204, 0.69], ["O", "4e", 0.0191, 0.6768, 0.3828], ["O", "4e", 0.1395, 0.5282, 0.2186], ["O", "4e", 0.1822, 0.7457, 0.1666], ["O", "4e", 0.2676, 0.1197, 0.5729], ["O", "4e", 0.3294, 0.5623, 0.6314], ["O", "4e", 0.4036, 0.2233, 0.9112], ["O", "4e", 0.4621, 0.0665, 0.3649]], "relaxed_in": "r²SCAN", "starting_structure": "a guess, made by putting other elements into another crystal's structure, and relaxing or resizing it with learned potentials"}, "ground_state": {"method": "r²SCAN", "program": "dft", "energy_above_hull_meV_per_atom": 0, "magnetic_order": "none"}, "notes_on_the_results": {"notes": ["Holes, whose edge lies at Γ: 20.9 mₑ at 3° from the normal to the ab plane, 51 at 3° from a and 210 along b, with a harmonic mean of 41.6. Their density-of-states mass, with all bands and valleys, is 19.9 mₑ. At the edge's own wavevector, the next band lies 0.01 eV lower. Among the states within 0.1 eV of the edge, that vertical distance falls to zero."]}, "run_times": {"this_property": ["r²SCAN single point with band energies, 7 runs (40 atoms, 24 k-points): from 11 s (bands at 1 k-point) to 2.5 min (bands at 320 k-points) on 16 vCPUs (AMD EPYC), summing to 7.7 min.", "BoltzTraP2, band interpolation and Boltzmann transport (40 atoms, 20 bands, 405 irreducible k-points): 27 s on 4 vCPUs (AMD EPYC).", "Together these used 2.1 vCPU-hours."]}}